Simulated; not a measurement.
{"formula": "Gd11Y5O24", "space_group": "C2", "property": "refractive index and optical absorption", "method": {"name": "r²SCAN by independent particles, moved to HSE06's gap, without excitons, local fields, phonons or spin–orbit coupling", "program": "dft", "known_error": "We have no test on magnets, and in our tests on 54 other crystals with direct gaps over 1.2 eV, it missed the refractive index measured below the gap by 3% on average."}, "notes": ["In a magnet one shift for all transitions is crude, and those within an ion's own shell, which colour many such crystals, are missing. r²SCAN misplaces the f levels of Gd, so the transitions from or to them are unreliable.", "The remaining notes are on the crystal's structure and ground state.", "The gap in r²SCAN is typically 20 to 30% too narrow, by our tests.", "r²SCAN can choose the wrong magnetic order, or give one to a crystal that really has none."], "values": {"refractive_index_at_long_wavelengths": 1.94, "electronic_permittivity": 3.75, "refractive_index_at_589_nm": 1.97, "birefringence_at_long_wavelengths": 0.0, "birefringence_at_589_nm": 0.0, "abbe_number": 42, "onset_of_direct_absorption_at_1_per_μm_eV": 5.36, "onset_above_band_gap_eV": 0.07, "onset_of_direct_absorption_at_10_per_μm_eV": 6.11, "direct_absorption_at_589_nm_per_μm": 0, "efficiency_of_an_ideal_solar_cell_0.5_μm_thick_by_direct_absorption_percent": 0.0}, "structure": {"cell": {"a": 15.182, "b": 10.738, "c": 10.741, "beta": 134.95}, "sites": [["Gd", "2a", 0, -0.0003, 0], ["Gd", "2a", 0, 0.5, 0], ["Gd", "2b", 0, 0.4355, 0.5], ["Gd", "4c", 0.2173, 0.9673, 0.4679], ["Gd", "4c", 0.2181, 0.4677, 0.9682], ["Gd", "4c", 0.2495, 0.217, 0.7171], ["Gd", "4c", 0.2498, 0.7182, 0.7816], ["Y", "2b", 0, 0.9346, 0.5], ["Y", "4c", 0.0005, 0.217, 0.7499], ["Y", "4c", -0.0002, 0.7181, 0.2502], ["O", "4c", 0.0962, 0.0871, 0.4871], ["O", "4c", 0.0976, 0.3463, 0.9868], ["O", "4c", 0.0978, 0.5892, 0.7084], ["O", "4c", 0.0978, 0.8463, 0.2086], ["O", "4c", 0.1279, 0.8588, 0.7786], ["O", "4c", 0.1288, 0.0783, 0.9769], ["O", "4c", 0.1287, 0.3563, 0.4761], ["O", "4c", 0.1288, 0.5782, 0.2814], ["O", "4c", 0.1375, 0.816, 0.5175], ["O", "4c", 0.1394, 0.6204, 0.0179], ["O", "4c", 0.1396, 0.1202, 0.2616], ["O", "4c", 0.1396, 0.3155, 0.7608]], "relaxed_in": "r²SCAN", "starting_structure": "a guess, made by putting other elements into another crystal's structure, and relaxing or resizing it with learned potentials"}, "ground_state": {"method": "r²SCAN", "program": "dft", "energy_above_hull_meV_per_atom": 0, "magnetic_order": "ferrimagnetic"}, "notes_on_the_results": {"notes": ["Every transition is moved up by 1.16 eV, which makes the least direct gap 5.32 eV, as in HSE06. The band gap in HSE06 is 5.29 eV, and without a phonon or the flip of a spin nothing is absorbed between the two.", "The transition across r²SCAN's least direct gap, at Γ, is allowed: its Kane energy 2|p|²/m is 2.14 eV, as a mean over polarisations. That is summed over the 4 transitions within about 0.03 eV of the lowest. Another strong transition lies only 0.04 eV higher, and isn't counted.", "The polarisations' onsets lie close together: their spread, from where one reaches 1 per μm to where all do, is 0.02 eV.", "Up to 12 eV, the mean ε₂, smoothed, has peaks of 4.6 at 8.4 eV and 5.5 at 11.1 eV.", "The onsets share the error of HSE06's gap. In our tests on crystals other than halides to which it gave 4 to 6 eV, HSE06 missed 14 measured band gaps by 0.4 eV on average, nearly always too narrow, and 28 edges of absorption by as much, either way."]}, "run_times": {"this_property": ["HSE06 single point with band energies (40 atoms, 2×2×2 k-mesh, bands at 1 k-point, spin-polarised): 72 s on 32 vCPUs (AMD EPYC).", "r²SCAN single point with independent-particle optics, 2 runs (40 atoms, 72 k-points, spin-polarised): 7.0 min (1 k-point for the optics, 229 empty bands) and 48 min (285 empty bands) on 16 vCPUs (AMD EPYC).", "Together these used 15 vCPU-hours."]}}